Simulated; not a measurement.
{"formula": "YMn2GaC", "space_group": "Cmcm", "property": "magnetic ground state among collinear orders", "method": {"name": "r²SCAN", "program": "dft", "known_error": "On metals of V to Ni other than oxides and halides in our tests, it told rightly whether a magnet has a net moment or is an antiferromagnet in 82 of 96, made strong magnets' net moments 14% too large on average, and gave moments to 13 of 22 that have no magnetic order. Its competing phases and elements may have used any of our builds. Put on one zero, their energies agreed within 0.13 meV per atom in nine of ten, but about one magnetic run in fifty ended in another state."}, "notes": ["The moments are spins alone, and a site's is that within a sphere whose radius is about 0.4 of its atom's shortest bond.", "Plain r²SCAN's moments in the antiferromagnetic metals that we tested were about right where the measured ones are large, but 1 to 2 μB too high where those are about 2 μB or less. Plain r²SCAN also gives moments, small or large, to many metals that have no magnetic order."], "caution": "Some of these results are doubtful; see the notes after them.", "structure": {"cell": {"a": 3.805, "b": 10.936, "c": 7.323}, "sites": [["Y", "4c", 0, 0.4561, 0.25], ["Mn", "8f", 0, 0.1654, 0.06], ["Ga", "4c", 0, 0.7374, 0.25], ["C", "4a", 0, 0, 0]], "relaxed_in": "r²SCAN", "starting_structure": "a guess, made by putting other elements into a structure that a learned potential had relaxed, and scaling its cell"}, "values": {"magnetic_order": "antiferromagnetic", "kind_of_order_is_decided_in_this_method": true, "net_moment_μB_per_formula_unit": 0.0, "site_moments_μB": {"Y": [0.03, -0.03], "Mn": [2.55, -2.55], "Ga": [0.05, -0.05], "C": [0.24, -0.24]}, "list_of_orders": [{"order": "the ground state's order (spins opposed in none of the Mn–Mn pairs at 2.79 Å, all at 2.85 Å and none at 3.70 Å)", "energy_meV_per_magnetic_atom": -88}, {"order": "spins opposed in none of the Mn–Mn pairs at 2.79 Å, all at 2.85 Å and all at 3.70 Å", "energy_meV_per_magnetic_atom": -75}, {"order": "spins opposed in all of the Mn–Mn pairs at 2.79 Å, all at 2.85 Å and none at 3.70 Å", "energy_meV_per_magnetic_atom": -48}, {"order": "spins opposed in all of the Mn–Mn pairs at 2.79 Å, all at 2.85 Å and all at 3.70 Å", "energy_meV_per_magnetic_atom": -40}, {"order": "parallel spins", "energy_meV_per_magnetic_atom": 0}]}, "ground_state": {"method": "r²SCAN", "program": "dft", "energy_above_hull_meV_per_atom": 58}, "notes_on_the_results": {"notes": ["By their coarse meshes of k-points, the list's energies can be several meV off.", "Spins are opposed in 2/3 of the Mn–Mn pairs at 2.79 Å and in none at 3.72 Å. The spins form alternating (100) layers, 1.9 Å apart.", "This is the lowest state found from 19 collinear starts. The list's distances and energies, per Mn, are from rougher runs with fewer k-points, on the structure relaxed from parallel spins. With the two compared states relaxed and with the full k-points, this state lies 101 meV per Mn below parallel spins. The list leaves out further states, from −39 up."]}}